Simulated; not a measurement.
{"reaction": "Rh(EtCp) + HBr → RhH(EtCp)Br", "what": "Oxidative addition in the gas: the metal inserts into the Br–H bond of HBr.", "abbreviations": {"EtCp": "ethylcyclopentadienyl, C7H9"}, "about": "One reaction of two uncharged molecules in the gas. The first is a precursor for atomic layer or chemical vapour deposition, a fragment of one or the product of its earlier exchanges, and the other a co-reactant, etchant, by-product or radical that it may meet. Such reactions run where doses overlap, and are only analogues of those on a surface. The reaction was listed by rule, so the same pair may react faster in another way, and its molecules may never have been made. Each is taken as a monomer, though some, such as BH3 and many of Al's, dimerise. Formulas show which atoms are joined, and no multiple bonds.", "method": {"program": "PySCF 2.15.1, in Gaussian basis sets with density fitting. Elements beyond Kr have scalar-relativistic core potentials, and lighter ones no relativity.", "search": "The learned potential OrbMol-v2 searched each molecule's shapes, conformers and spins. It sought the path from random guesses with the bonds half made, and by drawing the free molecules together, and followed each saddle down on both sides. Isomers of one complex are taken to interconvert freely.", "structures": "The lowest few forms of each molecule and the lowest path's saddles were relaxed in ωB97X-D3(BJ), in def2-TZVP with def2-SVP on C and H. So were that path's intermediates, and the reactants' complex and the deepest one where the potential binds them by over 34 kJ/mol, in one whole spin. That functional also gave the harmonic vibrations (by finite differences), the dipoles, the Mayer bond orders and the Hirshfeld charges, whose free atoms are spherical, spin-restricted Hartree–Fock ones.", "energies": "Single points on those structures in def2-TZVPD, with no counterpoise correction. ωB97M-V is the main method, and each molecule has the spin that is lowest in it. Open shells are unrestricted, and so is a singlet saddle, pair's complex or molecule with a partly filled d shell, where ωB97X-D3(BJ) finds that lower. Those states were tested for stability only in that functional, from which the others start. The d⁰ molecules of Cr, Ru and Os were tested too, unless a doubt says otherwise, but are taken as open shells only where all four functionals prefer that by 8 kJ/mol or more, since exact exchange favours it. Other singlet molecules are restricted and untested. r²SCAN has no exact exchange, and usually puts barriers too low. Spin–orbit coupling is left out, but for the levels of free O, OH and halogen atoms, which are from separate first-order PBE0 runs in our DFT code.", "CCSD(T)": "On restricted Hartree–Fock orbitals with a frozen core, in def2-TZVPP, plus MP2's change on going to def2-QZVPP. It isn't extrapolated to a complete basis. Transition metals' outer s and p shells, and the d shells of Ga to Br and In to I, are correlated in these valence bases with no counterpoise correction, which overbinds their saddles and complexes (by up to 26 kJ/mol, or 39%, in a few tests in MP2).", "thermal_terms": "Ideal gases at 1 bar, of rigid rotors with unscaled harmonic vibrations, each in one conformer. The entropy of modes under about 100 cm⁻¹ is damped by Grimme's formula. All the methods share these terms.", "rates": "Transition-state theory from the free reactants over each saddle, with Eckart's tunnelling. That is in series with their meeting, as hard spheres 5 Å across, and with the products' parting, by detailed balance with such a meeting (or for a single product, with its falling apart at kT/h). They're forward rates, in the limit of high pressure, with any complex in a steady state. An error of 10 kJ/mol changes one eightfold at 300 °C. The shared entropies' error can be tenfold too, and isn't in the spread."}, "known_errors": ["Against measurements on small molecules, ωB97M-V missed three of our five marks. Its reaction enthalpies are off by 7 kJ/mol on average (8%) in 27 cases with no transition metal, which passed, and by 20 (24%) in 14 with one, which missed. Its 16 rates of abstraction are off threefold on average, which passed. Its 12 other rates are off twentyfold, and their changes between like cases by 106%, which missed. The worst are its only two of transition metals: Ti(NMe2)4 with NH3 is ten million times too slow, for no known reason, and Fe(CO)4 with H2, which changes spin, 20,000 times too fast. Its 20 activation energies are off by 7 kJ/mol (42%), which missed. In that order CCSD(T), which lacks that Ti case, is off by 6%, 16%, elevenfold, eightfold and 21%. Four more cases have no calculated rate. Nearly all the rates are of silanes and germanes, and none is of Mo, W, Ru, Rh or Ir, nor of an exchange between centres, a silylation, an addition to an oxo or a transfer of O.", "In 47 random cases with a rate, most of them small, a separate search from other random starts gave one over ten times higher in 1 (2%), by 300,000 times, and over ten times lower in 2.", "DFT refines only the potential's lowest saddle for a stage, unless that fails. "], "molecules": {"Rh(EtCp)": {"spin": "triplet", "other_spins_over_it_kJ_mol": {"singlet, as one determinant that mixes spins (⟨S²⟩ is 1.00 in ωB97M-V), so the pure spin's gap can be twice this": {"ωB97M-V": 26.9, "PW6B95-D3(BJ)": 24.5, "PBE0-D3(BJ)": 25.5, "r²SCAN-D4": 23.7}}, "charges_e": ["Rh +0.23"], "dipole_D": 1.5, "symmetry_number": 1}, "HBr": {"spin": "singlet", "reacting_bonds": ["Br–H 1.42 Å, order 0.99"], "charges_e": ["Br -0.10"], "dipole_D": 0.95, "symmetry_number": 1}, "RhH(EtCp)Br": {"spin": "singlet", "reacting_bonds": ["Rh–Br 2.38 Å, order 0.87", "Rh–H 1.56 Å, order 0.90"], "charges_e": ["Rh +0.28"], "dipole_D": 6.25, "symmetry_number": 1}}, "the_parted_bond_in_the_product": "Br–H 2.76 Å, order 0.03", "reaction_enthalpy_at_298_K_kJ_mol": {"ωB97M-V": -209.2, "PW6B95-D3(BJ)": -217.7, "PBE0-D3(BJ)": -225.8, "r²SCAN-D4": -265.4, "CCSD(T)": -249.6, "range": "56.2 kJ/mol, 24% of their mean size", "signs": "agree"}, "of_which_zero_point_kJ_mol": 11.7, "reaction_entropy_at_298_K_J_mol_K": -162.7, "ωB97M-V_reaction_free_energy_at_1_bar_kJ_mol": {"100 °C": -148.1, "200 °C": -131.2, "300 °C": -114.3, "400 °C": -97.5}, "paths": [{"whole_spin": "singlet", "tries": 88, "path": "The lowest found. A lower one may exist.", "stages": [{"no_saddle_in_DFT": "On the potential the free reactants can fall together into the product with no barrier. ωB97X-D3(BJ) single points at 24 places on that approach, from +48 to -223 kJ/mol over those molecules in their lowest spins, rise by 5 kJ/mol, so there may be a barrier of up to about that, but a search from their top found no saddle of this reaction."}]}, {"whole_spin": "triplet", "tries": 88, "path": "The lowest found. A lower one may exist.", "stages": [{"no_barrier": "On the potential the free reactants can fall together into the product with no barrier. ωB97X-D3(BJ) single points at 24 places on that approach, from +3 to -167 kJ/mol over those molecules in their lowest spins, show none over 4 kJ/mol, though one between two of them wouldn't show, and that functional and basis tend to bind more than ωB97M-V does."}], "lowest_complexes_found": [{"what": "the reactants' complex", "enthalpy_over_the_free_reactants_at_298_K_kJ_mol": {"ωB97M-V": -55.6, "PW6B95-D3(BJ)": -57.7, "PBE0-D3(BJ)": -64.6, "r²SCAN-D4": -77.4, "range": "21.8 kJ/mol, 34% of their mean size", "signs": "agree"}, "entropy_at_298_K_J_mol_K": -125.0, "parting": ["Br–H 1.43 Å, order 0.94"], "forming": ["Rh–Br 2.51 Å, order 0.43", "Rh–H 3.24 Å, order 0.00"], "charge_on_the_first_reactants_atoms_e": -0.15, "spin_on_them": 1.93}]}], "rates": {"whole_spin": "singlet", "no_saddle": "The methods enter only by the reaction's free energy, so their agreement says nothing of the rate's error.", "°C": [100, 200, 300, 400], "log10_rate_constant_cm3_per_molecule_and_s": {"hard spheres": [-9.5, -9.5, -9.4, -9.4]}, "ωB97M-V_log10_chance_per_collision": [0.0, 0.0, 0.0, 0.0], "ωB97M-V_limited_at_300_°C_by": "the reactants' meeting, so this is only a ceiling, and the need to line up can make the real rate far lower"}, "doubts": ["A single product has to lose its energy in collisions, so at a reactor's low pressure the rate can be far lower, or the product may fall apart in another way.", "Some of these results are doubtful; see the notes after them."], "notes_on_the_results": {"doubts": ["A stage of the singlet path has no saddle in DFT, and its rate takes that stage to be no bottleneck.", "The rate is the singlet path's, which the reactants in their lowest spins can reach only by a change of spin. That crossing wasn't calculated, and can make it far slower."]}, "run_times": ["search over shapes, conformers and spins, with the learned potential OrbMol-v2, 3 runs (2 to 19 atoms): 14 to 110 s each on 4 vCPUs (AMD EPYC, Intel Xeon).", "ωB97X-D3(BJ) relaxations and vibrations, and single points in four functionals, in PySCF, 2 runs (17 to 19 atoms): 2,721 to 3,860 s each on 16 vCPUs (AMD EPYC).", "ωB97X-D3(BJ) relaxations and vibrations, and single points in four functionals, in PySCF (2 atoms): 10 s on 4 vCPUs (AMD EPYC).", "search for a reaction's path, with the learned potential OrbMol-v2, 2 runs (19 atoms): 351 to 523 s each on 16 vCPUs (AMD EPYC).", "ωB97X-D3(BJ) single points along a path, and a saddle search from its top, in PySCF (19 atoms): 1,761 s on 8 vCPUs (AMD EPYC).", "ωB97X-D3(BJ) single points along a path, in PySCF (19 atoms): 2,609 s on 8 vCPUs (AMD EPYC).", "ωB97X-D3(BJ) relaxation of a complex, its vibrations, and single points in four functionals, in PySCF (19 atoms): 2,515 s on 8 vCPUs (AMD EPYC).", "CCSD(T) in a triple-zeta basis, and MP2 in that and a quadruple-zeta one, in PySCF, 2 runs (17 to 19 atoms): 11,723 to 18,105 s each on 32 vCPUs (AMD EPYC).", "CCSD(T) in a triple-zeta basis, and MP2 in that and a quadruple-zeta one, in PySCF (2 atoms): 6 s on 4 vCPUs (AMD EPYC)."]}